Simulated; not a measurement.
{"series": "O replaced by 2 Cl, on bare monoclinic ZrO₂(-111)", "what_changes": "the coverage", "about": "These values are gathered from the members' own records, and the series may have further members that aren't given here. A pair of members is compared in the methods that have both. The methods disagree on it if two put it in opposite orders, each by more than any stated margin, and it's otherwise too close to tell if one is within that margin. Signs are counted likewise. A percentage is null where the mean size is within the margin. Agreement between methods doesn't show that they're right.", "quantities": [{"quantity": "the mean energy of O(surface) + 2 HCl(g) → 2 Cl(surface) + H₂O(g), in eV", "methods_and_checks": ["r²SCAN+rVV10, on the lowest structures that a search on learned potentials and DFT's relaxations found. A mean or a change counts from the starting surface. RPBE, rev-vdW-DF2 and HSE06 are single points on the r²SCAN+rVV10 structures and lattice, and of those only rev-vdW-DF2 has dispersion. The cell keeps the untreated lattice, so a modified layer can be strained. Energies have no zero-point, thermal or spin–orbit terms, and none is a barrier. These values haven't been checked against measurements."], "members": [{"member": "0.8 per nm², or 1/3 for each (1×1) cell of the unreconstructed face", "note": "The added atoms lie on the surface, and break none of its back bonds.", "r²SCAN+rVV10": -2.45, "RPBE": -1.37, "rev-vdW-DF2": -2.13, "HSE06": -2.06}, {"member": "1.5 per nm², or 2/3 for each (1×1) cell of the unreconstructed face", "note": "The added atoms lie on the surface, and break none of its back bonds.", "r²SCAN+rVV10": -2.34, "RPBE": -1.26, "rev-vdW-DF2": -2.03, "HSE06": -1.96}, {"member": "3.0 per nm², or 4/3 for each (1×1) cell of the unreconstructed face", "note": "The added atoms lie on the surface, and break none of its back bonds.", "r²SCAN+rVV10": -1.86, "RPBE": -0.83, "rev-vdW-DF2": -1.59, "HSE06": -1.5}, {"member": "5.3 per nm², or 7/3 for each (1×1) cell of the unreconstructed face", "note": "Back bonds broken in the cell, besides those of the atoms that were exchanged: 1. Added atoms that lie beneath a neighbour: 4. Atoms other than H, N, O, S and halogens that lie over 1.2 Å from the starting places that they best match: 1 Zr (up to 5.7 Å; 1 lifted by over 1.5 Å, and at most 3.9).", "r²SCAN+rVV10": -1.16, "RPBE": -0.48, "rev-vdW-DF2": -0.99, "HSE06": -0.92}, {"member": "6.8 per nm², or 3 for each (1×1) cell of the unreconstructed face", "note": "Back bonds broken in the cell, besides those of the atoms that were exchanged: 3. Added atoms that lie beneath a neighbour: 5. Atoms other than H, N, O, S and halogens that lie over 1.2 Å from the starting places that they best match: 2 Zr (up to 5.8 Å; 2 lifted by over 1.5 Å, and at most 4.1).", "r²SCAN+rVV10": -0.88, "RPBE": -0.31, "rev-vdW-DF2": -0.74, "HSE06": -0.66}], "agreement": {"margin": 0.03, "all methods": {"on_each_member's_sign": {"agree": 5, "disagree": 0}, "on_each_pair's_order": {"agree": 10, "disagree": 0}}, "RPBE against r²SCAN+rVV10": {"on_each_member's_sign": {"agree": 5, "disagree": 0}, "on_each_pair's_order": {"agree": 10, "disagree": 0}, "mean_difference": 0.888, "mean_absolute_difference_as_percent_of_the_mean_size": 51.1, "mean_absolute_difference_in_changes_between_members_as_percent_of_their_mean_size": 32.9}, "rev-vdW-DF2 against r²SCAN+rVV10": {"on_each_member's_sign": {"agree": 5, "disagree": 0}, "on_each_pair's_order": {"agree": 10, "disagree": 0}, "mean_difference": 0.242, "mean_absolute_difference_as_percent_of_the_mean_size": 13.9, "mean_absolute_difference_in_changes_between_members_as_percent_of_their_mean_size": 11.6}, "HSE06 against r²SCAN+rVV10": {"on_each_member's_sign": {"agree": 5, "disagree": 0}, "on_each_pair's_order": {"agree": 10, "disagree": 0}, "mean_difference": 0.318, "mean_absolute_difference_as_percent_of_the_mean_size": 18.3, "mean_absolute_difference_in_changes_between_members_as_percent_of_their_mean_size": 11.1}}}, {"quantity": "the rise of the vacuum level over the slab's inside, in eV", "methods_and_checks": [{"for": ["0.8 per nm², or 1/3 for each (1×1) cell of the unreconstructed face", "1.5 per nm², or 2/3 for each (1×1) cell of the unreconstructed face", "3.0 per nm², or 4/3 for each (1×1) cell of the unreconstructed face"], "about": "r²SCAN+rVV10, on the lowest structures that a search on learned potentials and DFT's relaxations found. A mean or a change counts from the starting surface. RPBE, rev-vdW-DF2 and HSE06 are single points on the r²SCAN+rVV10 structures and lattice, and of those only rev-vdW-DF2 has dispersion. The cell keeps the untreated lattice, so a modified layer can be strained. Energies have no zero-point, thermal or spin–orbit terms, and none is a barrier. These values haven't been checked against measurements."}, {"for": ["5.3 per nm², or 7/3 for each (1×1) cell of the unreconstructed face", "6.8 per nm², or 3 for each (1×1) cell of the unreconstructed face"], "about": "r²SCAN+rVV10, on the lowest structures that a search on learned potentials and DFT's relaxations found. A mean or a change counts from the starting surface. RPBE, rev-vdW-DF2 and HSE06 are single points on the r²SCAN+rVV10 structures and lattice, and of those only rev-vdW-DF2 has dispersion. The cell keeps the untreated lattice, so a modified layer can be strained. Energies have no zero-point, thermal or spin–orbit terms, and none is a barrier. These values haven't been checked against measurements. A rebuilt layer's shift of levels depends on the structure that its search ended in, which all the methods share. In 76 such layers a second search moved it by a mean 22% (0.24 eV) in r²SCAN+rVV10, and by up to 2 eV, with a change of sign. It moved 78 plain overlayers' shifts by a mean 4%, and seven of those by 0.05 to 0.5 eV."}], "members": [{"member": "0.8 per nm², or 1/3 for each (1×1) cell of the unreconstructed face", "r²SCAN+rVV10": 0.38, "RPBE": 0.4, "rev-vdW-DF2": 0.36, "HSE06": 0.39}, {"member": "1.5 per nm², or 2/3 for each (1×1) cell of the unreconstructed face", "r²SCAN+rVV10": 0.68, "RPBE": 0.7, "rev-vdW-DF2": 0.62, "HSE06": 0.68}, {"member": "3.0 per nm², or 4/3 for each (1×1) cell of the unreconstructed face", "r²SCAN+rVV10": 1.26, "RPBE": 1.28, "rev-vdW-DF2": 1.15, "HSE06": 1.28}, {"member": "5.3 per nm², or 7/3 for each (1×1) cell of the unreconstructed face", "r²SCAN+rVV10": 2.31, "RPBE": 2.28, "rev-vdW-DF2": 2.12, "HSE06": 2.4}, {"member": "6.8 per nm², or 3 for each (1×1) cell of the unreconstructed face", "r²SCAN+rVV10": 1.54, "RPBE": 1.56, "rev-vdW-DF2": 1.39, "HSE06": 1.6}], "agreement": {"margin": 0.03, "all methods": {"on_each_member's_sign": {"agree": 5, "disagree": 0}, "on_each_pair's_order": {"agree": 10, "disagree": 0}}, "RPBE against r²SCAN+rVV10": {"on_each_member's_sign": {"agree": 5, "disagree": 0}, "on_each_pair's_order": {"agree": 10, "disagree": 0}, "mean_difference": 0.01, "mean_absolute_difference_as_percent_of_the_mean_size": 1.8, "mean_absolute_difference_in_changes_between_members_as_percent_of_their_mean_size": 2.1}, "rev-vdW-DF2 against r²SCAN+rVV10": {"on_each_member's_sign": {"agree": 5, "disagree": 0}, "on_each_pair's_order": {"agree": 10, "disagree": 0}, "mean_difference": -0.106, "mean_absolute_difference_as_percent_of_the_mean_size": 8.6, "mean_absolute_difference_in_changes_between_members_as_percent_of_their_mean_size": 9.1}, "HSE06 against r²SCAN+rVV10": {"on_each_member's_sign": {"agree": 5, "disagree": 0}, "on_each_pair's_order": {"agree": 10, "disagree": 0}, "mean_difference": 0.036, "mean_absolute_difference_as_percent_of_the_mean_size": 2.9, "mean_absolute_difference_in_changes_between_members_as_percent_of_their_mean_size": 4.9}}}, {"quantity": "the energy to take off ZrCl₄(g), in eV", "methods_and_checks": ["r²SCAN+rVV10. Each value is one local removal from the lowest structure that a search found, with ligands from within 5 Å. What stays behind was only relaxed, so a value is an upper bound, and can jump by several eV between members with the atom that was within reach and how well its hole heals. All the methods share those structures, so their agreement doesn't make such a jump a trend in etching. None has been checked against a measurement. RPBE, rev-vdW-DF2 and HSE06 are single points on the r²SCAN+rVV10 structures and lattice, and of those only rev-vdW-DF2 has dispersion. The cell keeps the untreated lattice, so a modified layer can be strained. Energies have no zero-point, thermal or spin–orbit terms, and none is a barrier."], "members": [{"member": "1.5 per nm², or 2/3 for each (1×1) cell of the unreconstructed face", "note": "Bonds cut: 6 Zr–O and 8 Zr–Cl. It had none of its 4 ligands, and took 4 from other atoms. With the rest in its lowest known form it would be 8.24 eV in r²SCAN+rVV10.", "r²SCAN+rVV10": 8.75, "RPBE": 4.37, "rev-vdW-DF2": 7.69, "HSE06": 7.08}, {"member": "3.0 per nm², or 4/3 for each (1×1) cell of the unreconstructed face", "note": "Bonds cut: 5 Zr–O and 5 Zr–Cl. It had 2 of its 4 ligands, and took 2 from other atoms.", "r²SCAN+rVV10": 6.08, "RPBE": 2.05, "rev-vdW-DF2": 5.26, "HSE06": 4.38}, {"member": "5.3 per nm², or 7/3 for each (1×1) cell of the unreconstructed face", "note": "Bonds cut: 3 Zr–Cl. It had 4 of its 4 ligands already.", "r²SCAN+rVV10": 1.33, "RPBE": -0.27, "rev-vdW-DF2": 1.07, "HSE06": 0.55}, {"member": "6.8 per nm², or 3 for each (1×1) cell of the unreconstructed face", "note": "Bonds cut: 4 Zr–Cl. It had 4 of its 4 ligands, but by the net change it left 1 of those behind, and took 1 from other atoms.", "r²SCAN+rVV10": 1.13, "RPBE": -0.34, "rev-vdW-DF2": 0.9, "HSE06": 0.37}], "agreement": {"margin": 0.03, "all methods": {"on_each_member's_sign": {"agree": 2, "disagree": 2}, "on_each_pair's_order": {"agree": 6, "disagree": 0}}, "RPBE against r²SCAN+rVV10": {"on_each_member's_sign": {"agree": 2, "disagree": 2}, "on_each_pair's_order": {"agree": 6, "disagree": 0}, "mean_difference": -2.87, "mean_absolute_difference_as_percent_of_the_mean_size": 66.4, "mean_absolute_difference_in_changes_between_members_as_percent_of_their_mean_size": 40.4}, "rev-vdW-DF2 against r²SCAN+rVV10": {"on_each_member's_sign": {"agree": 4, "disagree": 0}, "on_each_pair's_order": {"agree": 6, "disagree": 0}, "mean_difference": -0.592, "mean_absolute_difference_as_percent_of_the_mean_size": 13.7, "mean_absolute_difference_in_changes_between_members_as_percent_of_their_mean_size": 11.0}, "HSE06 against r²SCAN+rVV10": {"on_each_member's_sign": {"agree": 4, "disagree": 0}, "on_each_pair's_order": {"agree": 6, "disagree": 0}, "mean_difference": -1.23, "mean_absolute_difference_as_percent_of_the_mean_size": 28.4, "mean_absolute_difference_in_changes_between_members_as_percent_of_their_mean_size": 13.4}}}]}